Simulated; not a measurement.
{"property": "segregation of a dopant, solute or vacancy to a planar fault", "host": "GaSb", "host_structure": "zinc-blende", "fault": "intrinsic stacking fault on (1 1 1)", "guest": "Ge on a site of Sb, at a charge of −1", "series": ["Guests on sites of Sb at the intrinsic stacking fault on (1 1 1) in zinc-blende GaSb"], "definition": "A segregation energy is that of the cell with the guest at a site, less that with it at the reference, 13.7 Å from the fault's middle. A negative one means that the fault binds the guest. The cell has a uniform background of opposite charge, and no free carriers. The record is for this charge alone, which needn't be the stable one. The fault is polar: in r²SCAN an electron's potential energy steps by −0.018 eV across it, as the height rises towards the cation face. So a negative guest lies 0.018 eV higher anywhere below the fault, until free carriers screen the step. Its energies are shifted to count from the crystal on the other side, with the repeated cell's own field taken out. Every method takes r²SCAN's step, so they agree more than they otherwise would.", "method": "r²SCAN in our DFT code, with plane waves and PAW, in a fixed periodic cell of 192 sites, in which the faults lie 28 Å apart and the guest 15.0 Å from its images. The learned potential PET-MAD, which knows no charge, relaxed 20 starts, with the guest or its neighbours pushed off each site. r²SCAN relaxed every atom, from each ideal site, shaken and without symmetry. The plane waves faded out smoothly about a cutoff of 360 eV, with Gaussian smearing of 0.01 eV, and energies are taken to zero width. The k-mesh was 2×2×1, shifted off Γ. Our DFT code's search for lower electronic states ran on each final structure, and included magnetic ones. HSE06 and PBEsol repeated the main sites as single points on r²SCAN's structures, at 300 and 300 eV. The structures were scaled by 0.997 for PBEsol, which brings the pure host to that functional's own volume. As one of a random few per cent, r²SCAN's single points were repeated in VASP 6.6.1, at 520 eV and from our DFT code's moments. There is no spin–orbit coupling, and no vibration or temperature. Neighbours are listed out to 3.24 Å, or to 1.22 times the nearest one's distance if that is more.", "known_errors": "No segregation energy has been checked against a measurement. Wider or longer cells moved ten guests' energies by 0.003 eV (3%) on average, and at most by 0.019. A search with about three times the starts, and harder shakes, changed one of 32 cases drawn at random by over 0.01 eV: an interstitial H, by 0.08. None of those guests had a lone pair.", "segregation_energy_on_the_site_nearest_the_fault's_middle_eV": {"r2SCAN": 0.063, "HSE06": 0.054, "PBEsol": 0.061, "r2SCAN in VASP": 0.072}, "agreement": "The methods agree on the sign. They span 0.018, or 29% of their mean size.", "lowest_site_near_the_fault": {"height_ang": 3.12, "segregation_energy_eV": {"r2SCAN": 0.036, "HSE06": 0.03, "PBEsol": 0.033, "r2SCAN in VASP": 0.045}}, "sites": [{"height_ang": -0.45, "segregation_energy_eV": {"r2SCAN": 0.063, "HSE06": 0.054, "PBEsol": 0.061, "r2SCAN in VASP": 0.072}, "r2SCAN": {"without_the_guest": {"stacking": "hexagonal", "neighbours_ang": "3 Ga at 2.658, 1 Ga at 2.670", "bader_charge_e": -0.39}, "neighbours_ang": "3 Ga at 2.462, 1 Ga at 2.474", "move_off_the_site_ang": 0.0, "bader_charge_e": -0.35, "gap_on_a_mesh_that_misses_the_band_edges_eV": 0.97}}, {"height_ang": 3.12, "segregation_energy_eV": {"r2SCAN": 0.036, "HSE06": 0.03, "PBEsol": 0.033, "r2SCAN in VASP": 0.045}, "r2SCAN": {"without_the_guest": {"stacking": "hexagonal", "neighbours_ang": "3 Ga at 2.656, 1 Ga at 2.669", "bader_charge_e": -0.38}, "neighbours_ang": "3 Ga at 2.461, 1 Ga at 2.475", "move_off_the_site_ang": 0.0, "bader_charge_e": -0.35, "gap_on_a_mesh_that_misses_the_band_edges_eV": 0.99}}, {"height_ang": -4.0, "segregation_energy_eV": {"r2SCAN": 0.036, "HSE06": 0.032, "PBEsol": 0.037, "r2SCAN in VASP": 0.042}, "r2SCAN": {"without_the_guest": {"stacking": "cubic", "neighbours_ang": "4 Ga at 2.656", "bader_charge_e": -0.38}, "neighbours_ang": "4 Ga at 2.460", "move_off_the_site_ang": 0.0, "bader_charge_e": -0.35, "gap_on_a_mesh_that_misses_the_band_edges_eV": 0.99}}, {"height_ang": -11.08, "segregation_energy_eV": {"r2SCAN": 0.017}, "r2SCAN": {"without_the_guest": {"stacking": "cubic", "neighbours_ang": "4 Ga at 2.655", "bader_charge_e": -0.38}, "neighbours_ang": "4 Ga at 2.460", "move_off_the_site_ang": 0.0, "bader_charge_e": -0.35, "gap_on_a_mesh_that_misses_the_band_edges_eV": 1.05}}, {"height_ang": 13.74, "role": "the reference", "stands_at_eV": 0.0, "r2SCAN": {"without_the_guest": {"stacking": "cubic", "neighbours_ang": "4 Ga at 2.655", "bader_charge_e": -0.38}, "neighbours_ang": "4 Ga at 2.460", "move_off_the_site_ang": 0.0, "bader_charge_e": -0.35, "gap_on_a_mesh_that_misses_the_band_edges_eV": 1.08}}], "clean_fault_r2SCAN": {"energy_mJ_per_m2": 48.8, "expansion_along_the_normal_ang": 0.031, "volume_for_each_site_ang3": 28.86}, "perfect_crystal_r2SCAN": {"space_group": "F-43m (216)", "unstrained_cell_to_which_the_indices_refer": {"a_ang": 6.132, "b_ang": 6.132, "c_ang": 6.132, "alpha": 90.0, "beta": 90.0, "gamma": 90.0}, "bulk_modulus_at_fixed_shape_and_sites_GPa": 54, "unstrained_gap_eV": 0.42}, "structures_r2SCAN": {"about": "The atoms are those nearest the guest, in Å from it, with z along the fault's normal.", "cell_ang": [[13.009, -7.511, 0.0], [0.0, 15.021, 0.0], [0.0, 0.0, 28.356]], "at_a_height_of_-0.45_ang": ["Ge 0.000 0.000 0.000", "Ga 2.009 1.160 0.822", "Ga -0.001 -2.321 0.822", "Ga -2.011 1.159 0.822", "Ga 0.000 0.001 -2.474", "Sb 2.158 3.714 0.005", "Sb 4.295 0.012 0.005", "Sb -2.159 3.713 0.006", "Sb -2.137 -3.727 0.005", "Sb 2.136 -3.727 0.005", "Sb -4.296 0.012 0.006", "Sb 0.001 -2.486 3.515", "Sb -2.153 1.244 3.515", "Sb 2.155 1.244 3.515", "Sb 2.136 1.233 -3.533", "Sb 0.000 -2.466 -3.533", "Sb -2.136 1.233 -3.533", "Ga 0.002 0.001 4.445"], "at_the_reference": ["Ge 0.000 0.000 0.000", "Ga -2.009 -1.161 0.814", "Ga 0.002 -0.001 -2.459", "Ga 0.002 2.322 0.813", "Ga 2.011 -1.160 0.813", "Sb 2.158 -1.245 3.491", "Sb -0.001 2.493 3.490", "Sb -2.133 1.232 -3.512", "Sb -2.159 -1.247 3.491", "Sb 2.138 1.233 -3.509", "Sb 0.002 -2.467 -3.510", "Sb -4.295 -0.014 0.008", "Sb -2.137 3.726 0.008", "Sb -2.158 -3.715 0.009", "Sb 2.138 3.728 0.010", "Sb 4.297 -0.012 0.010", "Sb 2.160 -3.714 0.010"]}, "run_times": ["r²SCAN relaxation of the perfect crystal, in our DFT code (2 atoms): 9 s on 8 vCPUs (AMD EPYC).", "r²SCAN relaxation of a fault, with single points of it and of the perfect crystal, in our DFT code, 2 runs (16 to 28 atoms): 70 to 165 s each on 16 vCPUs (AMD EPYC).", "a search of a guest's sites and forms on the learned potential PET-MAD (192 atoms): 69 s on 16 vCPUs (AMD EPYC).", "r²SCAN runs of the wide cell without a guest, in our DFT code, 2 runs (192 atoms): 68 to 234 s each on 16 vCPUs (AMD EPYC, AMD EPYC 9755).", "r²SCAN relaxation and single point of a guest at one site, in our DFT code, 5 runs (192 atoms): 514 to 1,542 s each on 16 vCPUs (Intel Xeon).", "HSE06 single points on r²SCAN's structures, in our DFT code (192 atoms): 106 s on one H100.", "PBEsol search for the perfect crystal's volume, in our DFT code (2 atoms): 5 s on 8 vCPUs (AMD EPYC).", "PBEsol single points on r²SCAN's structures, in our DFT code, 4 runs (192 atoms): 379 to 562 s each on 16 vCPUs (AMD EPYC, Intel Xeon, Intel Xeon 6975P-C)."]}